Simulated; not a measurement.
{"series": "Pairs of an interstitial O with a defect on a site of La in hexagonal La2O3, at the charge 0", "what_changes": "the partner", "about": "These values are gathered from the members' own records, and the series may have further members that aren't given here. A pair of members is compared in the methods that have both. The methods disagree on it if two put it in opposite orders, each by more than any stated margin, and it's otherwise too close to tell if one is within that margin. Signs are counted likewise. A percentage is null where the mean size is within the margin. Agreement between methods doesn't show that they're right.", "quantities": [{"quantity": "the relaxation volume, in Å³", "methods_and_checks": ["Plane-wave PAW DFT, from supercells' stresses, with each method on its own lattice. Against measurements, and as a share of their mean size, HSE06 missed the volumes of 12 dopants in Si, Ge, GaAs and diamond by 20% on average, the pressure shifts of 16 levels in Si, Ge, GaAs and InP by 19%, and the traceless dipoles of 6 defects in Si and diamond by 26%, with every clear sign right. Most of those levels' shifts are largely the band's own. No other host was checked, and so no oxide or nitride."], "members": [{"member": "Al on a site of La", "note": "In the search this pair lay above its separated parts at every Fermi level, so it isn't bound, and would last only while they can't move.", "HSE06": -2.7, "DD-r²SCAN": -4.1, "r²SCAN": -3.7}, {"member": "Y on a site of La", "HSE06": 7.3, "DD-r²SCAN": 6.8, "r²SCAN": 7.0}], "agreement": {"margin": 0.7, "all methods": {"on_each_member's_sign": {"agree": 2, "disagree": 0}, "on_each_pair's_order": {"agree": 1, "disagree": 0}}, "DD-r²SCAN against HSE06": {"on_each_member's_sign": {"agree": 2, "disagree": 0}, "on_each_pair's_order": {"agree": 1, "disagree": 0}, "mean_difference": -0.95, "mean_absolute_difference_as_percent_of_the_mean_size": 19.0, "mean_absolute_difference_in_changes_between_members_as_percent_of_their_mean_size": 9.0}, "r²SCAN against HSE06": {"on_each_member's_sign": {"agree": 2, "disagree": 0}, "on_each_pair's_order": {"agree": 1, "disagree": 0}, "mean_difference": -0.65, "mean_absolute_difference_as_percent_of_the_mean_size": 13.0, "mean_absolute_difference_in_changes_between_members_as_percent_of_their_mean_size": 7.0}}}]}